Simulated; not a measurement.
{"formula": "AgCu2F8", "space_group": "P2_1/c", "property": "band gap", "method": {"name": "HSE06, without phonons or spin–orbit coupling", "program": "dft", "known_error": "We have no test on such magnets, and in our tests on 44 magnetic insulators of 3d metals HSE06 missed the measured gap by 0.7 eV on average."}, "notes": ["Whether the gap is direct is judged in the zone of the magnetic cell, which is twice as large as the crystal's primitive cell and folds its bands.", "The remaining notes are on the crystal's structure and ground state.", "r²SCAN can choose the wrong magnetic order, or give one to a crystal that really has none."], "values": {"band_gap_eV": 2.57, "gap_type": "indirect, but nearly direct", "least_direct_gap_eV": 2.59, "sizes_of_the_largest_moments_within_atomic_spheres_μB": {"Ag": 0.64}}, "structure": {"cell": {"a": 5.097, "b": 10.473, "c": 6.442, "beta": 127.36}, "sites": [["Ag", "2a", 0, 0, 0], ["Cu", "4e", 0.2786, 0.1871, 0.5478], ["F", "4e", -0.0034, 0.7165, 0.724], ["F", "4e", 0.1028, 0.0443, 0.3603], ["F", "4e", 0.4513, 0.1755, 0.2387], ["F", "4e", 0.4565, 0.5909, 0.6706]], "relaxed_in": "r²SCAN", "starting_structure": "a guess, made by putting other elements into another crystal's structure, and relaxing or resizing it with learned potentials"}, "ground_state": {"method": "r²SCAN", "program": "dft", "energy_above_hull_meV_per_atom": 107, "band_gap_eV": 0.79, "magnetic_order": "antiferromagnetic"}, "run_times": {"this_property": ["HSE06 single point with band energies (44 atoms, 16 k-points, bands at 5 k-points, spin-polarised): 1.9 min on 32 vCPUs (AMD EPYC)."]}}